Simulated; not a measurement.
{"formula": "Ba2SrGe12O27", "space_group": "C2", "property": "Bader charges", "method": {"name": "r²SCAN, with Bader's analysis of the density", "program": "our DFT code", "known_error": "In our tests on over 100 crystals, our DFT code's and VASP's mean charges of an element differed by 0.01 e in the median, and by about 0.3 e at most, in perchlorates, where our DFT code's match a calculation with all the electrons."}, "notes": ["Sites are numbered by element in the order of the structure's list, and are given only where an element's atoms differ by 0.05 e or more.", "A Bader charge is not an oxidation state: in a salt it's usually smaller, and in an alloy it also counts how the atoms share the space.", "Our own script averages the atoms' charges, and gives any maximum of the density on a bond between two like atoms of a non-metal or metalloid to those atoms.", "The remaining notes are on the crystal's structure and ground state.", "The gap in r²SCAN is typically 20 to 30% too narrow, by our tests."], "structure": {"cell": {"a": 20.029, "b": 11.56, "c": 4.76, "beta": 90.48}, "sites": [["Ba", "4c", 0.1659, 0.0004, 0.0027], ["Sr", "2a", 0, 0.4938, 0], ["Ge", "2a", 0, 0.1676, 0], ["Ge", "2b", 0, 0.986, 0.5], ["Ge", "4c", 0.074, 0.7499, 0.4021], ["Ge", "4c", 0.0887, 0.2578, 0.5], ["Ge", "4c", 0.1653, 0.6641, 0.8969], ["Ge", "4c", 0.1682, 0.4842, 0.405], ["Ge", "4c", 0.2445, 0.259, 0.5908], ["O", "2b", 0, 0.6782, 0.5], ["O", "4c", 0.0314, 0.2904, 0.7659], ["O", "4c", 0.0446, 0.0599, 0.763], ["O", "4c", 0.0544, 0.8947, 0.3034], ["O", "4c", 0.0759, 0.1541, 0.2363], ["O", "4c", 0.0885, 0.6576, 0.1189], ["O", "4c", 0.1048, 0.3854, 0.2992], ["O", "4c", 0.1241, 0.5515, 0.6735], ["O", "4c", 0.1307, 0.7824, 0.6711], ["O", "4c", 0.1624, 0.2186, 0.6914], ["O", "4c", 0.2006, 0.78, 0.1278], ["O", "4c", 0.2061, 0.5538, 0.1249], ["O", "4c", 0.2414, 0.4069, 0.4985], ["O", "4c", 0.2429, 0.6584, 0.6763]], "relaxed_in": "r²SCAN", "starting_structure": "a guess, made by putting other elements into another crystal's structure, and relaxing or resizing it with learned potentials"}, "values": {"mean_charges_e": {"Ba": 1.71, "Sr": 1.74, "Ge": 2.51, "O": -1.31}, "charges_of_unlike_sites_e": {"Ge1": 2.57, "Ge2": 2.49, "Ge3": 2.48, "Ge4": 2.49, "Ge5": 2.61, "Ge6": 2.48, "Ge7": 2.49}, "mean_basin_volumes_Å3": {"Ba": 25.3, "Sr": 19.1, "Ge": 7.1, "O": 14.7}}, "ground_state": {"method": "r²SCAN", "program": "our DFT code", "energy_above_hull_meV_per_atom": 1, "magnetic_order": "none"}, "run_times": {"this_property": ["Our DFT code, r²SCAN single point with Bader charges (42 atoms, 84 k-points): 56 s on 16 vCPUs (AMD EPYC)."]}}